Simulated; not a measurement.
{"material": "P-1 HfZrO₄(110) [baddeleyite (110)] on P-1 Mg₂V₂O₇(001)", "family": "junctions of semiconductors and insulators", "design": {"substrate": "Mg2V2O7", "film": "HfZrO4", "fit": 1}, "method": "One abrupt interface between two stoichiometric slabs in vacuum, at 0 K, with the film strained to the substrate. Indices are on the axes of each space group's standard setting. Each crystal was relaxed beforehand in r²SCAN+rVV10 in VASP. The learned potential PET-MAD ranked its faces and endings, and with D3 chose the arrangement, and but for magnetic metals and some other magnets set the film's thinning and inner displacements and each slab's far face, which DFT holds as they are. r²SCAN+rVV10 in our DFT code (PAW, 480 eV, dipole correction) relaxed up to 6 Å on each side of the interface, and the same atoms of each slab alone, for up to three pairs of endings. The values are those of the pair with the highest work of separation less the cost of its two cuts, which is the potential's less what the bare slabs gain in DFT. Band edges are those of the unstrained bulk crystals in HSE06, plus any spin–orbit shift from r²SCAN in VASP, lined up by the atoms' potentials in each slab's middle, and followed to the interface along any field there.", "check_against_measurements": {"summary": "The valence offsets were compared with published measurements on 103 pairs, whatever face was measured, and the conduction offsets on 40, many of them derived from measured gaps. They were 0.91 and 0.93 eV off (root mean square). Half of the valence offsets were within 0.38 eV, but 19 missed by over 1 eV, and the worst by 3.9 eV. Sorted afterwards, those with a face that is said to be made neutral by a partly filled plane, or with a warning of a field, did no better than predicting no change, and those with a gap of over 6 eV were about 1.2 eV off. The work and the dipole are unchecked. About a fifth of the library was added after this comparison: most of its magnets, ordered alloys and semimetals, every crystal of over 24 atoms, and those with Pr, Nd or a noble gas.", "properties": {"valence offset": {"bar": "missed, with a mean error in a change of 0.92 eV, against a bar of 0.35 and 1.76 for predicting no change", "least_change_taken_as_resolved": "0.95 eV"}, "conduction offset": {"bar": "missed, with a mean error in a change of 0.70 eV, against a bar of 0.35 and 1.42 for predicting no change", "least_change_taken_as_resolved": "0.95 eV"}}}, "warnings": ["HfZrO₄ is a small ordered cell, which stands for a crystal whose mixed atoms are usually disordered. Its gap and band edges may differ from a random one's by a few tenths of an eV.", "Nothing tests how far the two crystals would react in time, or whether this interface could be grown. Other faces, endings or oxygen contents can give very different values."], "caution": "Some of these results are doubtful; see the notes after them.", "substrate": {"formula": "Mg2V2O7", "space_group": "P-1", "lattice_lengths_A": [4.923, 5.367, 10.513], "face": "(001)", "cells_in_the_ending": 1, "outer_planes_before_relaxing": "O₂, Mg at 0.4 Å, V at 0.9 Å, O₂ at 1.8 Å", "on_the_relaxed_bare_face": "each element's outermost atom lies at a depth of 0.0 Å for O, 0.6 Å for Mg and 1.0 Å for V", "hse06_gap_eV": 4.22, "r2scan_rvv10_gap_without_spin_orbit_coupling_eV": 3.02, "spin_orbit_coupling_included": false, "bare_ionisation_energy_eV": 8.21, "bare_electron_affinity_eV": 3.99}, "film": {"formula": "HfZrO4", "space_group": "P-1", "lattice_lengths_A": [5.118, 5.194, 5.295], "face": "(110)", "cells_in_the_ending": 1, "outer_planes_before_relaxing": "ZrO₃, Hf at 0.5 Å, O at 0.8 Å, O at 1.5 Å", "on_the_relaxed_bare_face": "each element's outermost atom lies at a depth of 0.0 Å for O, 0.4 Å for Zr and 0.5 Å for Hf", "note": "The lattice lengths are the unstrained crystal's, and the bare levels the strained film's.", "hse06_gap_eV": 5.37, "r2scan_rvv10_gap_without_spin_orbit_coupling_eV": 4.29, "spin_orbit_coupling_included": true, "bare_ionisation_energy_eV": 6.97, "bare_electron_affinity_eV": 1.6}, "fit": "2 cells of HfZrO₄(110) on 3 of Mg₂V₂O₇(001), with [001] along [010], in 78.4 Å² and 252 atoms; the film is strained by +2.9% and −0.5% in the plane and −0.4% along its normal", "values": {"valence_offset_eV": 1.38, "conduction_offset_eV": 2.53, "work_of_separation_J_per_m2": 1.46, "shortest_distance_across_A": 1.97, "interface_dipole_eV": 0.14, "alignment": "staggered (type II), with the lower conduction edge in Mg₂V₂O₇ and the higher valence edge in HfZrO₄"}, "standard_errors": {}, "definitions": {"valence_offset_eV": "The film's valence edge less the substrate's.", "conduction_offset_eV": "The film's conduction edge less the substrate's.", "work_of_separation_J_per_m2": "The energy to part the interface into two relaxed slabs, with the film still strained.", "shortest_distance_across_A": "The shortest distance between an atom of the substrate and one of the film.", "interface_dipole_eV": "How far joining raises the film's levels against the substrate's, from where a common vacuum level puts them."}, "search": ["the learned potential PET-MAD, with D3's dispersion, relaxed 32 placings, and has a work of separation of 1.51 J/m² for this one", "Mg₂V₂O₇ ends, before relaxing and in one cell of its face, in O₂, Mg at 0.4 Å, V at 0.9 Å, O₂ at 1.8 Å", "HfZrO₄ ends, before relaxing and in one cell of its face, in ZrO₃, Hf at 0.5 Å, O at 0.8 Å, O at 1.5 Å", "HfZrO₄'s indices are on its ordered cell's axes, and its (110) is the (110) face of its parent baddeleyite"], "other_endings": [], "bonding": "shortest distance across 1.97 Å (O–Mg, the film's atom first); contacts within 1.17 times their covalent radii and 0.7 Å of both atoms' shortest: O–Mg 6.4 per nm² at 1.97–2.25 Å, Hf–O 2.6 per nm² at 2.14–2.28 Å, Zr–O 5.1 per nm² at 2.26–2.55 Å", "structure": {"cell_A": [[-0.784, 5.309, 0.0], [-14.769, 0.0, 0.0], [0.0, 0.0, 50.4]], "symbols": "O O Mg V O O O V Mg O O O O Mg V O O O V Mg O O O O Mg V O O O V Mg O O O O Mg V O O O V Mg O O O O Mg V O O O V Mg O O O O Mg V O O O V Mg O O O O Mg V O O O V Mg O O O O Mg V O O O V Mg O O O O Mg V O O O V Mg O O O O Mg V O O O V Mg O O O O Mg V O O O V Mg O O O O Mg V O O O V Mg O O O O O Zr Hf O O Hf Zr O O O O O O Zr Hf O O Hf Zr O O O O O O Zr Hf O O Hf Zr O O O O O O Zr Hf O O Hf Zr O O O O O O Zr Hf O O Hf Zr O O O O O O Zr Hf O O Hf Zr O O O O O O Zr Hf O O Hf Zr O O O O O O Zr Hf O O Hf Zr O O O O O O Zr Hf O O Hf Zr O O O O O O Zr Hf O O Hf Zr O O O", "substrate_atoms": 132, "positions_from_the_learned_potential_A": [[-7.21, 3.11, 6.56], [-8.87, 0.85, 6.83], [-5.82, 4.48, 7.14], [-8.3, 2.27, 7.52], [-9.57, 3.26, 8.1], [-6.97, 5.15, 8.51], [-7.61, 2.03, 9.19], [-6.64, 0.67, 9.84], [-9.11, 3.04, 10.33], [-5.25, 1.28, 10.61], [-8.37, 4.9, 10.77], [-5.66, 3.85, 11.6], [-7.93, 2.14, 11.85], [-9.0, 0.38, 12.06], [-6.58, 2.86, 12.62], [-5.53, 1.56, 13.32], [-7.08, 3.76, 13.9], [-9.46, 5.25, 14.07], [-9.76, 1.02, 14.87], [-8.28, 4.24, 15.38], [-8.97, 2.35, 15.55], [-6.27, 0.57, 15.8], [-9.61, 5.25, 16.64], [-6.9, 3.48, 16.89], [-7.59, 1.58, 17.06], [-6.12, 4.8, 17.57], [-6.41, 0.57, 18.37], [-8.8, 2.06, 18.55], [-10.35, 4.26, 19.13], [-9.3, 2.97, 19.82], [-6.09, 0.13, 20.38], [-7.93, 3.66, 20.59], [-5.29, 1.96, 20.85], [-7.49, 0.89, 21.72], [-5.7, 4.53, 21.96], [-6.78, 2.77, 22.02], [-9.2, 5.15, 22.7], [-8.14, 3.77, 23.35], [-8.99, 0.74, 23.93], [-6.56, 1.89, 24.54], [-7.67, 3.07, 24.93], [-5.28, 0.84, 25.96], [-6.81, 4.19, 25.85], [-9.07, 2.68, 25.87], [-2.29, 3.11, 6.56], [-3.95, 0.85, 6.83], [-0.89, 4.48, 7.14], [-3.37, 2.27, 7.52], [-4.64, 3.26, 8.1], [-2.04, 5.15, 8.51], [-2.68, 2.03, 9.19], [-1.72, 0.67, 9.84], [-4.19, 3.04, 10.33], [-0.33, 1.28, 10.61], [-3.45, 4.9, 10.77], [-0.74, 3.85, 11.6], [-3.01, 2.14, 11.85], [-4.08, 0.38, 12.06], [-1.66, 2.86, 12.62], [-0.61, 1.56, 13.32], [-2.16, 3.76, 13.9], [-4.54, 5.25, 14.07], [-4.84, 1.02, 14.87], [-3.36, 4.24, 15.38], [-4.05, 2.35, 15.55], [-1.34, 0.57, 15.8], [-4.69, 5.25, 16.64], [-1.98, 3.48, 16.89], [-2.67, 1.58, 17.06], [-1.19, 4.8, 17.57], [-1.49, 0.57, 18.37], [-3.87, 2.06, 18.55], [-5.42, 4.26, 19.13], [-4.37, 2.97, 19.82], [-1.17, 0.13, 20.38], [-3.01, 3.66, 20.59], [-0.42, 1.96, 20.81], [-2.59, 0.86, 21.97], [-0.75, 4.59, 21.78], [-1.83, 2.77, 21.99], [-4.37, 5.12, 22.87], [-3.4, 3.64, 23.4], [-4.11, 0.53, 24.25], [-0.85, 2.96, 23.85], [-2.17, 3.54, 24.69], [-0.31, 1.45, 25.54], [-2.13, 4.98, 25.59], [-2.25, 2.43, 25.95], [-12.13, 3.11, 6.56], [-13.8, 0.85, 6.83], [-10.74, 4.48, 7.14], [-13.22, 2.27, 7.52], [-14.49, 3.26, 8.1], [-11.89, 5.15, 8.51], [-12.53, 2.03, 9.19], [-11.57, 0.67, 9.84], [-14.03, 3.04, 10.33], [-10.18, 1.28, 10.61], [-13.29, 4.9, 10.77], [-10.58, 3.85, 11.6], [-12.86, 2.14, 11.85], [-13.93, 0.38, 12.06], [-11.5, 2.86, 12.62], [-10.45, 1.56, 13.32], [-12.0, 3.76, 13.9], [-14.38, 5.25, 14.07], [-14.68, 1.02, 14.87], [-13.21, 4.24, 15.38], [-13.9, 2.35, 15.55], [-11.19, 0.57, 15.8], [-14.53, 5.25, 16.64], [-11.83, 3.48, 16.89], [-12.52, 1.58, 17.06], [-11.04, 4.8, 17.57], [-11.34, 0.57, 18.37], [-13.72, 2.06, 18.55], [-15.27, 4.26, 19.13], [-14.22, 2.97, 19.82], [-11.01, 0.13, 20.38], [-12.85, 3.67, 20.57], [-10.21, 1.94, 20.84], [-12.53, 0.97, 21.65], [-10.54, 4.5, 21.85], [-11.67, 2.77, 22.0], [-14.22, 5.25, 22.65], [-12.96, 4.05, 23.2], [-13.98, 0.71, 24.0], [-11.46, 2.15, 24.11], [-12.33, 3.46, 24.72], [-10.34, 1.19, 25.47], [-11.22, 4.5, 25.45], [-13.66, 3.13, 25.74], [-5.96, 0.19, 43.84], [-6.31, 3.01, 43.8], [-3.04, 0.84, 43.72], [-8.15, 3.97, 43.48], [-4.85, 4.47, 43.33], [-10.24, 3.64, 43.5], [-8.23, 2.28, 42.37], [-6.29, 1.51, 42.25], [-10.27, 1.93, 42.09], [-8.22, 5.02, 41.85], [-4.75, 2.98, 41.79], [-4.46, 0.3, 41.66], [-9.65, 0.78, 40.32], [-9.99, 3.46, 40.24], [-6.7, 1.45, 40.17], [-4.53, 4.42, 40.01], [-8.5, 4.93, 39.82], [-6.58, 4.18, 39.61], [-4.56, 2.68, 38.83], [-10.01, 1.98, 38.57], [-6.58, 2.45, 38.37], [-3.6, 0.11, 38.26], [-8.53, 3.46, 38.16], [-8.09, 0.82, 38.1], [-5.92, 1.2, 36.71], [-6.27, 3.87, 36.65], [-10.42, 1.92, 36.56], [-8.22, 4.89, 36.45], [-4.0, 0.05, 36.25], [-10.23, 4.66, 35.98], [-8.22, 3.12, 35.22], [-6.28, 2.42, 34.96], [-10.23, 2.89, 34.76], [-7.25, 0.55, 34.65], [-4.8, 3.9, 34.55], [-4.36, 1.26, 34.5], [-9.57, 1.64, 33.1], [-9.93, 4.31, 33.04], [-6.69, 2.35, 32.95], [-3.7, 0.02, 32.84], [-7.65, 0.48, 32.64], [-6.5, 5.09, 32.38], [-4.49, 3.57, 31.63], [-9.94, 2.83, 31.34], [-6.54, 3.34, 31.17], [-3.53, 1.0, 31.03], [-8.47, 4.33, 30.96], [-8.02, 1.68, 30.88], [-5.84, 2.16, 29.57], [-6.2, 4.8, 29.47], [-10.34, 2.75, 29.35], [-7.36, 0.5, 29.13], [-3.96, 0.99, 28.98], [-9.31, 0.28, 28.57], [-8.16, 3.92, 28.13], [-6.19, 3.35, 27.85], [-10.17, 3.64, 27.58], [-6.83, 1.39, 27.36], [-4.79, 4.87, 27.35], [-4.41, 2.28, 27.3], [-13.34, 0.19, 43.84], [-13.7, 3.01, 43.8], [-10.42, 0.84, 43.72], [-0.77, 3.97, 43.48], [-12.24, 4.47, 43.33], [-2.85, 3.64, 43.5], [-0.84, 2.28, 42.37], [-13.67, 1.51, 42.25], [-2.88, 1.93, 42.09], [-0.83, 5.02, 41.85], [-12.14, 2.98, 41.79], [-11.84, 0.3, 41.66], [-2.27, 0.78, 40.32], [-2.6, 3.46, 40.24], [-14.09, 1.45, 40.17], [-11.91, 4.42, 40.01], [-1.12, 4.93, 39.82], [-13.97, 4.18, 39.61], [-11.95, 2.68, 38.83], [-2.63, 1.98, 38.57], [-13.96, 2.45, 38.37], [-10.98, 0.11, 38.26], [-1.14, 3.46, 38.16], [-0.7, 0.82, 38.1], [-13.3, 1.2, 36.71], [-13.66, 3.87, 36.65], [-3.03, 1.92, 36.56], [-0.84, 4.89, 36.45], [-11.38, 0.05, 36.25], [-2.85, 4.66, 35.98], [-0.83, 3.12, 35.22], [-13.67, 2.42, 34.96], [-2.84, 2.89, 34.76], [-14.63, 0.55, 34.65], [-12.18, 3.9, 34.55], [-11.74, 1.26, 34.5], [-2.19, 1.64, 33.1], [-2.54, 4.31, 33.04], [-14.07, 2.35, 32.95], [-11.09, 0.02, 32.84], [-0.27, 0.48, 32.64], [-13.89, 5.09, 32.38], [-11.87, 3.53, 31.63], [-2.58, 2.86, 31.36], [-13.89, 3.34, 31.16], [-10.86, 0.93, 31.01], [-1.1, 4.33, 30.97], [-0.63, 1.7, 30.89], [-13.2, 2.11, 29.49], [-13.72, 4.79, 29.52], [-2.96, 2.82, 29.32], [-14.78, 0.48, 29.21], [-11.28, 0.85, 28.96], [-2.04, 0.24, 28.77], [-0.83, 4.01, 27.96], [-13.73, 3.27, 27.86], [-2.91, 3.84, 27.58], [-14.54, 1.41, 27.44], [-12.1, 4.46, 27.76], [-11.33, 1.91, 27.14]], "relaxed_positions_A": [[-7.21, 3.11, 6.56], [-8.87, 0.85, 6.83], [-5.82, 4.48, 7.14], [-8.3, 2.27, 7.52], [-9.57, 3.26, 8.1], [-6.97, 5.15, 8.51], [-7.61, 2.03, 9.19], [-6.64, 0.67, 9.84], [-9.11, 3.04, 10.33], [-5.25, 1.28, 10.61], [-8.37, 4.9, 10.77], [-5.66, 3.85, 11.6], [-7.93, 2.14, 11.85], [-9.0, 0.38, 12.06], [-6.58, 2.86, 12.62], [-5.53, 1.56, 13.32], [-7.08, 3.76, 13.9], [-9.46, 5.25, 14.07], [-9.76, 1.02, 14.87], [-8.28, 4.24, 15.38], [-8.97, 2.35, 15.55], [-6.27, 0.57, 15.8], [-9.61, 5.25, 16.64], [-6.9, 3.48, 16.89], [-7.59, 1.58, 17.06], [-6.12, 4.8, 17.57], [-6.41, 0.57, 18.37], [-8.8, 2.06, 18.55], [-10.35, 4.26, 19.13], [-9.3, 2.97, 19.82], [-6.09, 0.13, 20.38], [-7.92, 3.65, 20.58], [-5.29, 1.96, 20.84], [-7.49, 0.9, 21.7], [-5.69, 4.53, 21.92], [-6.77, 2.77, 22.05], [-9.21, 5.17, 22.69], [-8.15, 3.79, 23.33], [-9.0, 0.76, 23.91], [-6.55, 1.91, 24.47], [-7.67, 3.07, 24.91], [-5.28, 0.85, 25.96], [-6.81, 4.2, 25.81], [-9.07, 2.7, 25.85], [-2.29, 3.11, 6.56], [-3.95, 0.85, 6.83], [-0.89, 4.48, 7.14], [-3.37, 2.27, 7.52], [-4.64, 3.26, 8.1], [-2.04, 5.15, 8.51], [-2.68, 2.03, 9.19], [-1.72, 0.67, 9.84], [-4.19, 3.04, 10.33], [-0.33, 1.28, 10.61], [-3.45, 4.9, 10.77], [-0.74, 3.85, 11.6], [-3.01, 2.14, 11.85], [-4.08, 0.38, 12.06], [-1.66, 2.86, 12.62], [-0.61, 1.56, 13.32], [-2.16, 3.76, 13.9], [-4.54, 5.25, 14.07], [-4.84, 1.02, 14.87], [-3.36, 4.24, 15.38], [-4.05, 2.35, 15.55], [-1.34, 0.57, 15.8], [-4.69, 5.25, 16.64], [-1.98, 3.48, 16.89], [-2.67, 1.58, 17.06], [-1.19, 4.8, 17.57], [-1.49, 0.57, 18.37], [-3.87, 2.06, 18.55], [-5.42, 4.26, 19.13], [-4.37, 2.97, 19.82], [-1.17, 0.13, 20.38], [-3.01, 3.66, 20.58], [-0.42, 1.96, 20.79], [-2.57, 0.86, 21.94], [-0.74, 4.58, 21.76], [-1.83, 2.78, 21.99], [-4.36, 5.12, 22.85], [-3.4, 3.64, 23.37], [-4.11, 0.53, 24.22], [-0.85, 2.97, 23.83], [-2.16, 3.56, 24.68], [-0.31, 1.47, 25.53], [-2.12, 5.01, 25.55], [-2.26, 2.45, 25.93], [-12.13, 3.11, 6.56], [-13.8, 0.85, 6.83], [-10.74, 4.48, 7.14], [-13.22, 2.27, 7.52], [-14.49, 3.26, 8.1], [-11.89, 5.15, 8.51], [-12.53, 2.03, 9.19], [-11.57, 0.67, 9.84], [-14.03, 3.04, 10.33], [-10.18, 1.28, 10.61], [-13.29, 4.9, 10.77], [-10.58, 3.85, 11.6], [-12.86, 2.14, 11.85], [-13.93, 0.38, 12.06], [-11.5, 2.86, 12.62], [-10.45, 1.56, 13.32], [-12.0, 3.76, 13.9], [-14.38, 5.25, 14.07], [-14.68, 1.02, 14.87], [-13.21, 4.24, 15.38], [-13.9, 2.35, 15.55], [-11.19, 0.57, 15.8], [-14.53, 5.25, 16.64], [-11.83, 3.48, 16.89], [-12.52, 1.58, 17.06], [-11.04, 4.8, 17.57], [-11.34, 0.57, 18.37], [-13.72, 2.06, 18.55], [-15.27, 4.26, 19.13], [-14.22, 2.97, 19.82], [-11.01, 0.13, 20.38], [-12.85, 3.66, 20.56], [-10.21, 1.94, 20.82], [-12.52, 0.98, 21.62], [-10.54, 4.5, 21.83], [-11.67, 2.77, 22.01], [-14.22, 5.26, 22.64], [-12.97, 4.05, 23.19], [-13.99, 0.74, 23.96], [-11.46, 2.14, 24.08], [-12.32, 3.46, 24.71], [-10.35, 1.2, 25.47], [-11.22, 4.52, 25.42], [-13.66, 3.15, 25.73], [-5.96, 0.2, 43.82], [-6.31, 3.02, 43.78], [-3.04, 0.85, 43.7], [-8.16, 3.98, 43.46], [-4.86, 4.48, 43.31], [-10.24, 3.65, 43.48], [-8.23, 2.28, 42.35], [-6.29, 1.52, 42.23], [-10.27, 1.94, 42.08], [-8.22, 5.03, 41.84], [-4.76, 2.99, 41.77], [-4.46, 0.31, 41.64], [-9.66, 0.79, 40.3], [-9.99, 3.47, 40.23], [-6.71, 1.46, 40.15], [-4.53, 4.43, 40.0], [-8.51, 4.94, 39.8], [-6.59, 4.19, 39.59], [-4.57, 2.69, 38.81], [-10.02, 1.99, 38.55], [-6.58, 2.46, 38.35], [-3.6, 0.12, 38.24], [-8.53, 3.47, 38.14], [-8.09, 0.83, 38.09], [-5.92, 1.21, 36.69], [-6.28, 3.88, 36.63], [-10.42, 1.93, 36.54], [-8.22, 4.9, 36.43], [-4.0, 0.06, 36.23], [-10.24, 4.67, 35.97], [-8.22, 3.13, 35.2], [-6.29, 2.43, 34.94], [-10.23, 2.9, 34.74], [-7.25, 0.56, 34.63], [-4.8, 3.91, 34.54], [-4.36, 1.27, 34.48], [-9.58, 1.65, 33.08], [-9.93, 4.32, 33.03], [-6.69, 2.36, 32.93], [-3.71, 0.02, 32.82], [-7.66, 0.49, 32.62], [-6.51, 5.1, 32.36], [-4.5, 3.58, 31.61], [-9.94, 2.85, 31.33], [-6.54, 3.35, 31.16], [-3.53, 1.01, 31.01], [-8.48, 4.35, 30.93], [-8.03, 1.69, 30.85], [-5.84, 2.16, 29.54], [-6.2, 4.81, 29.46], [-10.35, 2.77, 29.34], [-7.36, 0.51, 29.12], [-3.96, 1.0, 28.98], [-9.31, 0.29, 28.54], [-8.16, 3.93, 28.1], [-6.2, 3.36, 27.84], [-10.18, 3.66, 27.58], [-6.84, 1.41, 27.33], [-4.81, 4.88, 27.33], [-4.41, 2.29, 27.27], [-13.34, 0.2, 43.82], [-13.7, 3.02, 43.78], [-10.43, 0.85, 43.7], [-0.77, 3.98, 43.46], [-12.24, 4.48, 43.31], [-2.86, 3.65, 43.48], [-0.85, 2.28, 42.35], [-13.68, 1.52, 42.23], [-2.89, 1.94, 42.08], [-0.84, 5.03, 41.84], [-12.14, 2.99, 41.77], [-11.85, 0.31, 41.64], [-2.27, 0.79, 40.3], [-2.61, 3.47, 40.23], [-14.09, 1.46, 40.15], [-11.92, 4.43, 40.0], [-1.12, 4.94, 39.8], [-13.97, 4.19, 39.59], [-11.95, 2.69, 38.81], [-2.63, 1.99, 38.55], [-13.96, 2.46, 38.35], [-10.99, 0.12, 38.24], [-1.15, 3.47, 38.14], [-0.71, 0.83, 38.09], [-13.31, 1.21, 36.69], [-13.66, 3.88, 36.63], [-3.04, 1.93, 36.54], [-0.84, 4.9, 36.43], [-11.39, 0.06, 36.23], [-2.85, 4.67, 35.97], [-0.84, 3.13, 35.2], [-13.67, 2.43, 34.94], [-2.85, 2.9, 34.74], [-14.64, 0.56, 34.63], [-12.18, 3.91, 34.54], [-11.75, 1.27, 34.48], [-2.19, 1.65, 33.08], [-2.54, 4.32, 33.03], [-14.08, 2.36, 32.93], [-11.09, 0.02, 32.82], [-0.27, 0.49, 32.62], [-13.89, 5.1, 32.36], [-11.88, 3.54, 31.61], [-2.58, 2.87, 31.35], [-13.9, 3.35, 31.16], [-10.86, 0.93, 30.99], [-1.11, 4.34, 30.94], [-0.63, 1.71, 30.86], [-13.2, 2.11, 29.47], [-13.72, 4.8, 29.5], [-2.97, 2.84, 29.31], [-14.78, 0.49, 29.2], [-11.29, 0.86, 28.95], [-2.04, 0.26, 28.75], [-0.83, 4.01, 27.93], [-13.72, 3.28, 27.86], [-2.92, 3.85, 27.58], [-14.55, 1.43, 27.42], [-12.1, 4.48, 27.72], [-11.34, 1.93, 27.11]], "largest_force_eV_per_A": 0.015}, "notes_on_the_results": {"warnings": ["The joined cell has rearranged, moving an atom of O in Mg₂V₂O₇ by 1.9 Å, and another search could end elsewhere."]}, "run_times": ["structure search with the learned potential PET-MAD and D3 (252 atoms): 588 s on 16 vCPUs (AMD EPYC).", "r²SCAN+rVV10 potentials and edges of a bulk crystal in our DFT code, 2 runs (12 to 22 atoms): 6 to 8 s each on 16 vCPUs (AMD EPYC).", "HSE06 band edges of a bulk crystal in our DFT code, 2 runs (12 to 22 atoms): 9 to 21 s each on 16 vCPUs (AMD EPYC, Intel Xeon).", "r²SCAN+rVV10 relaxation of a slab in our DFT code, 3 runs (120 to 252 atoms): 203 to 1,308 s each on 16 vCPUs (Intel Xeon).", "r²SCAN+rVV10 single point of a slab in our DFT code, 3 runs (120 to 252 atoms): 97 to 578 s each on 16 vCPUs (Intel Xeon)."]}